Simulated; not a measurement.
{"material": "P6₃/mmc CrSb(10-11) on P-1 Fe₃Al₂Si₃(001)", "family": "metals on semiconductors and insulators", "design": {"substrate": "Fe3Al2Si3", "film": "CrSb", "fit": 1}, "method": "Our DFT code. r²SCAN+rVV10 with PAW at 480 eV and a dipole correction, on two stoichiometric slabs that meet at one interface, in vacuum. A metal's slab is about 12 Å thick, and another's about 18 to 22 Å, or less in the densest crystals. The learned potential PET-MAD, with D3, thins the strained film, relaxes each slab's far face, and searches the placings of a few stored endings. It moves a magnetic metal, and some other magnets, only as a whole, and those thin as a usual metal does. For up to three pairs of endings, DFT then relaxes up to 6 Å on each side of the interface, with the rest of the film rigid, and the same atoms of each slab alone. The values are those of the pair with the highest work of separation less the cost of its two cuts, which is the potential's less what the bare slabs gain in DFT. Band edges are the unstrained bulk crystals' in HSE06, plus spin–orbit shifts from r²SCAN in VASP where an element is as heavy as Cu (in a magnet, only with Se, Br, Te or I). They are lined up by the atoms' potentials in each slab's middle, and followed to the interface along any field there. Where a metal's carriers enter r²SCAN's own bands, they are read just behind the relaxed atoms. The crystals were relaxed once beforehand in VASP's r²SCAN+rVV10, and PET-MAD ranked their faces.", "check_against_measurements": {"summary": "The barriers were compared with published measurements on 249 pairs, whatever face was measured and with a pair's two barriers related by its measured gap, and were 0.45 eV off for electrons and 0.53 for holes (root mean square), with the largest misses on wide gaps. Their differences between two substrates under one metal beat predicting none, though for electrons only narrowly without the gaps of over 5 eV, but those between two metals on one substrate didn't: they were 0.44 eV off against 0.38, though 70% of those measured at 0.2 eV or more had the right sign. The works were compared with those of 62 pairs, mostly from liquid drops on ceramics or glass and then raised by 28% (the median by which the solid metals' calculated surface energies exceed their liquids' measured surface tensions), and were 0.76 J/m² too high on average, most of all on nitrides, SiC and diamond, and their differences were worse than predicting none (1.04 against 0.54 J/m²). The dipole is unchecked. Where two metals' barriers were calculated to differ by 0.65 eV or more, the measured difference was typically a third of that, so a ranking of metals is the calculation's, and may not hold in real contacts. The 25 electron barriers that were calculated at 0.6 eV or less, with 1.5 eV or more for holes, were 0.5 eV too low on average. About a fifth of the library was added after this comparison: most of its magnets, ordered alloys and semimetals, every crystal of over 24 atoms, and those with Pr, Nd or a noble gas. Eleven electron barriers with those metals, seven of them Cr's, were then 0.77 eV off, or 0.43 without Cr on BN, which was 2.2 eV too low. Three more were stopped unfinished.", "properties": {"electron barrier": {"bar": "missed, with an error in a change of substrate of 0.63 eV, against a bar of 0.40 and 1.31 for predicting no change", "least_change_taken_as_resolved": "0.65 eV"}, "hole barrier": {"bar": "missed, with an error in a change of substrate of 0.80 eV, against a bar of 0.40 and 1.71 for predicting no change", "least_change_taken_as_resolved": "0.8 eV"}}, "failed": {"a barrier's change between two metals on one substrate": "an error of 0.44 eV, against a bar of 0.40 and 0.38 for predicting no change", "work of separation": "an error in a change of 1.04 J/m², against a bar of 0.45 and 0.54 for predicting no change"}}, "known_limit": "Against measurements of liquid metals on crystals with a gap, this method's works of separation did worse than predicting no change. They are those of ideal, clean faces, and can be many times the measured ones, above all on diamond, SiC and nitrides.", "no_result": "The electrons did not reach self-consistency.", "run_times": ["structure search with the learned potential PET-MAD and D3 (160 atoms): 324 s on 16 vCPUs (AMD EPYC).", "r²SCAN+rVV10 potentials and edges of a bulk crystal in our DFT code (16 atoms): 7 s on 16 vCPUs (AMD EPYC).", "HSE06 band edges of a bulk crystal in our DFT code (16 atoms): 9 s on 16 vCPUs (AMD EPYC).", "a step, with no result, 2 runs: 4,432 to 22,886 s each on 60 vCPUs (AMD EPYC, Intel Xeon).", "r²SCAN+rVV10 relaxation of a slab in our DFT code, 4 runs (32 to 160 atoms): 159 to 3,692 s each on 16 vCPUs (AMD EPYC, Intel Xeon).", "r²SCAN+rVV10 single point of a slab in our DFT code, 3 runs (32 to 128 atoms): 89 to 254 s each on 16 vCPUs (AMD EPYC, Intel Xeon).", "r²SCAN+rVV10 relaxation of a slab in our DFT code, with no result as it passed its time limit, 2 runs: 36,004 s each on 16 vCPUs (Intel Xeon)."]}